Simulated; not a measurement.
{"formula": "Y2AsSe", "space_group": "I4_1/amd", "property": "orbital make-up of the electronic states", "method": {"name": "r²SCAN, with Löwdin's projections of the states", "program": "our DFT code", "known_error": "In our tests on 61 crystals, our DFT code and VASP agreed within 0.05 eV on a centre and 1 point on a share nine times in ten, but another choice of orbitals often changes a share by 10 to 60% of itself, and typically moves a centre by 0.1 eV, or by 0.3 for an early metal's d and 0.7 for a metal's p."}, "notes": ["Our DFT code projects the states on free atoms' orbitals, made orthogonal by Löwdin's method, and our own script averages over energy, so counts and shares are approximate.", "A shell's centre is the mean energy of the middle 80% of its filled states, over all its element's atoms, and its marks are the means around their 10% and 90% points. Its count includes its share of the bonds, so a formally empty shell has one too.", "Energies are from the Fermi level, and states are counted down to −17 eV. A shell may have gaps between its marks, so its centre is a mean and needn't be a level. Weight in a distant band can pull a mark far out, and the centre too.", "Densities of states are of both spins, and are converged to about 5%, except beside narrow peaks and in dips. Those at the Fermi level are averaged over about 0.1 eV, so beside a steep edge they take in its tail.", "The rest of the states lies in shells that aren't named, such as most elements' outer s, or in no orbital, as between the atoms. Most metals' empty p shells aren't projected on, so their neighbours' counts and shares take in part of that weight.", "The d shell of Y is wide enough to take in part of the neighbours' states, so its weight in the filled states and at the Fermi level can be too high.", "These states are calculated without spin–orbit coupling, which would split Se 4p."], "structure": {"origin_choice": 2, "cell": {"a": 5.784, "c": 11.619}, "sites": [["Y", "8e", 0, 0.25, 0.1188], ["As", "4a", 0, 0.75, 0.125], ["Se", "4b", 0, 0.25, 0.375]], "relaxed_in": "r²SCAN", "starting_structure": "a guess, made by putting other elements into another crystal's structure, and relaxing or resizing it with learned potentials"}, "values": {"filled_shells": {"Y 4d": {"electrons_per_atom": 2.1, "centre_eV": null, "lower_mark_eV": null, "upper_mark_eV": -0.5}, "As 4s": {"electrons_per_atom": 1.5, "centre_eV": -11.51, "lower_mark_eV": -11.8, "upper_mark_eV": -11.0}, "As 4p": {"electrons_per_atom": 4.0, "centre_eV": -3.37, "lower_mark_eV": -4.7, "upper_mark_eV": -2.6}, "Se 4p": {"electrons_per_atom": 4.6, "centre_eV": -5.04, "lower_mark_eV": -5.9, "upper_mark_eV": -3.7}}, "states_at_the_fermi_level_per_eV_per_atom": 0.33, "mean_states_per_eV_per_atom_in_ranges_from_the_fermi_level": {"−1.5 to 0 eV": 0.17, "−0.3 to 0 eV": 0.29, "0 to 0.3 eV": 0.36, "0 to 1.5 eV": 0.55}, "shares_at_the_fermi_level_percent": {"Y 4d": 83, "As 4p": 6, "Se 4p": 5, "the rest": 5}, "states_at_the_fermi_level_per_eV_per_atom_of_its_element": {"Y 4d": 0.55, "As 4s": 0.003, "As 4p": 0.081, "Se 4p": 0.062}}, "ground_state": {"method": "r²SCAN", "program": "our DFT code", "energy_above_hull_meV_per_atom": 0, "magnetic_order": "none"}, "notes_on_the_results": {"notes": ["Part of Y 4d lies far down, among the s bands, which pull its lower mark down to −10.1 eV, and can pull its centre too, which comes out at −3.82 eV, so neither is given as a value.", "Within 1.5 eV of the Fermi level the density of states, per eV and atom and averaged over about 0.1 eV, is highest (0.80) at +1.45 eV. Within 1.5 eV of the Fermi level it is lowest (0.022) at the lower end of that range."]}, "run_times": {"this_property": ["Our DFT code, r²SCAN single point with density of states (8 atoms, 7×7×7 k-mesh, 13×13×13 k-mesh for the density of states): 14 s on 16 vCPUs (AMD EPYC)."]}}